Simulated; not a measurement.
{"material": "Pnma Ca₂Si(001) on I4/mmm OsAl₂(110)", "family": "junctions of semiconductors and insulators", "design": {"substrate": "OsAl2", "film": "Ca2Si", "fit": 1}, "method": "One abrupt interface between two stoichiometric slabs in vacuum, at 0 K, with the film strained to the substrate. Indices are on the axes of each space group's standard setting. Each crystal was relaxed beforehand in r²SCAN+rVV10 in VASP. The learned potential PET-MAD ranked its faces and endings, and with D3 chose the arrangement, and but for magnetic metals and some other magnets set the film's thinning and inner displacements and each slab's far face, which DFT holds as they are. r²SCAN+rVV10 in our DFT code (PAW, 480 eV, dipole correction) relaxed up to 6 Å on each side of the interface, and the same atoms of each slab alone, for up to three pairs of endings. The values are those of the pair with the highest work of separation less the cost of its two cuts, which is the potential's less what the bare slabs gain in DFT. Band edges are those of the unstrained bulk crystals in HSE06, plus any spin–orbit shift from r²SCAN in VASP, lined up by the atoms' potentials in each slab's middle, and followed to the interface along any field there.", "check_against_measurements": {"summary": "The valence offsets were compared with published measurements on 103 pairs, whatever face was measured, and the conduction offsets on 40, many of them derived from measured gaps. They were 0.91 and 0.93 eV off (root mean square). Half of the valence offsets were within 0.38 eV, but 19 missed by over 1 eV, and the worst by 3.9 eV. Sorted afterwards, those with a face that is said to be made neutral by a partly filled plane, or with a warning of a field, did no better than predicting no change, and those with a gap of over 6 eV were about 1.2 eV off. The work and the dipole are unchecked. About a fifth of the library was added after this comparison: most of its magnets, ordered alloys and semimetals, every crystal of over 24 atoms, and those with Pr, Nd or a noble gas.", "properties": {"valence offset": {"bar": "missed, with a mean error in a change of 0.92 eV, against a bar of 0.35 and 1.76 for predicting no change", "least_change_taken_as_resolved": "0.95 eV"}, "conduction offset": {"bar": "missed, with a mean error in a change of 0.70 eV, against a bar of 0.35 and 1.42 for predicting no change", "least_change_taken_as_resolved": "0.95 eV"}}}, "known_limit": "Our DFT code often warns that a k-mesh, which is shifted off Γ, lacks the crystal's symmetry. For 107 bulk crystals with that warning, the HSE06 gaps were within 0.1 eV of VASP's. Its effect on the slabs is untested.", "warnings": ["Nothing tests how far the two crystals would react in time, or whether this interface could be grown. Other faces, endings or oxygen contents can give very different values."], "caution": "Some of these results are doubtful; see the notes after them.", "substrate": {"formula": "OsAl2", "space_group": "I4/mmm", "lattice_lengths_A": [3.149, 3.149, 8.285], "face": "(110)", "cells_in_the_ending": 1, "outer_planes_before_relaxing": "OsAl₂, OsAl₂ at 2.2 Å", "on_the_relaxed_bare_face": "each element's outermost atom lies at a depth of 0.0 Å for Al and 0.1 Å for Os", "hse06_gap_eV": 1.03, "r2scan_rvv10_gap_without_spin_orbit_coupling_eV": 0.5, "spin_orbit_coupling_included": true, "bare_ionisation_energy_eV": 4.86, "bare_electron_affinity_eV": 3.83}, "film": {"formula": "Ca2Si", "space_group": "Pnma", "lattice_lengths_A": [7.59, 4.809, 8.998], "face": "(001)", "cells_in_the_ending": 1, "outer_planes_before_relaxing": "Ca, CaSi at 0.8 Å, CaSi at 2.4 Å", "on_the_relaxed_bare_face": "each element's outermost atom lies at a depth of 0.0 Å for Ca and 0.6 Å for Si", "note": "The lattice lengths are the unstrained crystal's, and the bare levels the strained film's.", "hse06_gap_eV": 0.68, "r2scan_rvv10_gap_without_spin_orbit_coupling_eV": 0.5, "spin_orbit_coupling_included": false, "bare_ionisation_energy_eV": 2.82, "bare_electron_affinity_eV": 2.15}, "fit": "1 cell of Ca₂Si(001) on 2 of OsAl₂(110), with [010] along [1-1-1], in 36.9 Å² and 90 atoms; the film is strained by +4.9% and −3.6% in the plane and +0.1% along its normal", "values": {"valence_offset_eV": -0.02, "conduction_offset_eV": -0.38, "work_of_separation_J_per_m2": 2.08, "shortest_distance_across_A": 2.5, "interface_dipole_eV": -2.06, "alignment": "between types I and II, as the two valence edges are nearly level"}, "standard_errors": {}, "definitions": {"valence_offset_eV": "The film's valence edge less the substrate's.", "conduction_offset_eV": "The film's conduction edge less the substrate's.", "work_of_separation_J_per_m2": "The energy to part the interface into two relaxed slabs, with the film still strained.", "shortest_distance_across_A": "The shortest distance between an atom of the substrate and one of the film.", "interface_dipole_eV": "How far joining raises the film's levels against the substrate's, from where a common vacuum level puts them."}, "search": ["the learned potential PET-MAD, with D3's dispersion, relaxed 32 placings, and has a work of separation of 2.17 J/m² for this one", "OsAl₂ ends, before relaxing and in one cell of its face, in OsAl₂, OsAl₂ at 2.2 Å", "Ca₂Si ends, before relaxing and in one cell of its face, in Ca, CaSi at 0.8 Å, CaSi at 2.4 Å"], "other_endings": [], "bonding": "shortest distance across 2.50 Å (Si–Os, the film's atom first); contacts within 1.17 times their covalent radii and 0.7 Å of both atoms' shortest: Si–Os 2.7 per nm² at 2.50 Å, Ca–Os 2.7 per nm² at 2.77 Å, Ca–Al 13.6 per nm² at 2.92–3.47 Å", "structure": {"cell_A": [[2.227, 4.142, 0.0], [-6.68, 4.142, 0.0], [0.0, 0.0, 57.6]], "symbols": "Os Al Al Os Al Al Os Al Al Os Al Al Os Al Al Os Al Al Os Al Al Os Al Al Os Al Al Os Al Al Os Al Al Os Al Al Os Al Al Os Al Al Os Al Al Os Al Al Os Al Al Os Al Al Os Al Al Os Al Al Ca Si Ca Ca Si Ca Ca Si Ca Ca Si Ca Ca Si Ca Ca Si Ca Ca Si Ca Ca Si Ca Ca Si Ca Ca Si Ca", "substrate_atoms": 60, "positions_from_the_learned_potential_A": [[-4.45, 4.14, 7.49], [-4.45, 6.95, 7.3], [-0.0, 1.34, 7.3], [-6.68, 4.14, 9.69], [-0.0, 2.82, 9.61], [-4.46, 5.47, 9.61], [-4.45, 4.14, 11.87], [-4.45, 6.95, 11.87], [-0.0, 1.34, 11.87], [0.0, 0.0, 14.1], [-0.0, 2.81, 14.1], [-4.45, 5.48, 14.1], [-4.45, 4.14, 16.33], [-4.45, 6.95, 16.33], [-0.0, 1.34, 16.33], [0.0, 0.0, 18.55], [-0.0, 2.81, 18.55], [-4.45, 5.48, 18.55], [-4.45, 4.14, 20.78], [-4.45, 6.95, 20.78], [-0.0, 1.34, 20.78], [-4.45, 8.28, 22.99], [-0.0, 2.83, 23.01], [-4.45, 5.46, 23.02], [-4.44, 4.15, 25.25], [-4.46, 6.93, 25.26], [-0.01, 1.29, 25.19], [-0.02, 0.02, 27.36], [0.0, 2.79, 27.33], [-4.49, 5.48, 27.63], [-0.0, 4.14, 7.49], [-2.23, 2.81, 7.3], [-2.23, 5.48, 7.3], [-2.23, 4.14, 9.69], [-4.45, 2.82, 9.61], [-0.0, 5.47, 9.61], [-0.0, 4.14, 11.87], [-2.23, 2.81, 11.87], [-2.23, 5.48, 11.87], [-2.23, 4.14, 14.1], [-4.45, 2.81, 14.1], [-0.0, 5.48, 14.1], [-0.0, 4.14, 16.33], [-2.23, 2.81, 16.33], [-2.23, 5.48, 16.33], [-2.23, 4.14, 18.55], [-4.45, 2.81, 18.55], [-0.0, 5.48, 18.55], [-0.0, 4.14, 20.78], [-2.23, 2.81, 20.78], [-2.23, 5.48, 20.78], [-2.23, 4.14, 23.0], [-4.45, 2.82, 23.04], [-0.0, 5.48, 23.02], [-0.02, 4.16, 25.2], [-2.23, 2.81, 25.3], [-2.23, 5.46, 25.28], [-2.2, 4.18, 27.53], [-4.43, 2.8, 27.54], [0.02, 5.44, 27.64], [-5.11, 5.61, 50.3], [1.24, 4.39, 49.72], [-1.3, 5.97, 49.71], [-0.64, 2.8, 48.22], [-3.21, 4.4, 48.05], [-3.91, 7.59, 47.34], [-0.55, 5.5, 46.03], [0.16, 2.29, 45.42], [-3.88, 4.81, 45.1], [1.9, 3.98, 43.78], [-2.14, 6.5, 43.47], [-1.41, 3.28, 42.86], [-4.75, 5.34, 41.52], [1.2, 4.43, 40.91], [-1.44, 6.05, 40.6], [-0.54, 2.74, 39.28], [-3.18, 4.36, 38.96], [-3.91, 7.59, 38.36], [-0.58, 5.52, 37.02], [0.16, 2.29, 36.41], [-3.88, 4.81, 36.1], [1.9, 3.98, 34.78], [-2.14, 6.5, 34.46], [-1.38, 3.22, 33.86], [-4.67, 5.3, 32.63], [1.1, 4.58, 32.09], [-1.38, 5.99, 31.5], [-0.58, 2.84, 30.18], [-3.3, 4.41, 29.85], [-3.94, 7.66, 29.96]], "relaxed_positions_A": [[-4.45, 4.14, 7.49], [-4.45, 6.95, 7.3], [-0.0, 1.34, 7.3], [-6.68, 4.14, 9.69], [-0.0, 2.82, 9.61], [-4.46, 5.47, 9.61], [-4.45, 4.14, 11.87], [-4.45, 6.95, 11.87], [0.0, 1.34, 11.87], [0.0, 0.0, 14.1], [0.0, 2.81, 14.1], [-4.45, 5.48, 14.1], [-4.45, 4.14, 16.33], [-4.45, 6.95, 16.33], [0.0, 1.34, 16.33], [0.0, 0.0, 18.55], [0.0, 2.81, 18.55], [-4.45, 5.48, 18.55], [-4.45, 4.14, 20.78], [-4.45, 6.95, 20.78], [0.0, 1.34, 20.78], [-4.46, 8.28, 23.0], [-0.01, 2.81, 23.0], [-4.46, 5.48, 23.01], [-4.44, 4.15, 25.25], [-4.46, 6.93, 25.25], [-0.01, 1.31, 25.18], [-0.01, 0.02, 27.35], [-0.0, 2.78, 27.32], [-4.5, 5.49, 27.6], [-0.0, 4.14, 7.49], [-2.23, 2.81, 7.3], [-2.23, 5.48, 7.3], [-2.23, 4.14, 9.69], [-4.45, 2.82, 9.61], [-0.0, 5.47, 9.61], [0.0, 4.14, 11.87], [-2.23, 2.81, 11.87], [-2.23, 5.48, 11.87], [-2.23, 4.14, 14.1], [-4.45, 2.81, 14.1], [0.0, 5.48, 14.1], [0.0, 4.14, 16.33], [-2.23, 2.81, 16.33], [-2.23, 5.48, 16.33], [-2.23, 4.14, 18.55], [-4.45, 2.81, 18.55], [0.0, 5.48, 18.55], [0.0, 4.14, 20.78], [-2.23, 2.81, 20.78], [-2.23, 5.48, 20.78], [-2.23, 4.14, 23.01], [-4.46, 2.81, 23.02], [-0.01, 5.49, 23.01], [-0.03, 4.16, 25.22], [-2.24, 2.79, 25.29], [-2.23, 5.46, 25.25], [-2.23, 4.16, 27.56], [-4.47, 2.8, 27.43], [0.02, 5.42, 27.59], [-5.04, 5.61, 50.4], [1.31, 4.4, 49.81], [-1.23, 5.97, 49.8], [-0.56, 2.8, 48.32], [-3.14, 4.4, 48.15], [-3.83, 7.59, 47.44], [-0.48, 5.5, 46.12], [0.23, 2.29, 45.51], [-3.8, 4.81, 45.2], [1.97, 3.98, 43.87], [-2.07, 6.5, 43.56], [-1.33, 3.28, 42.96], [-4.67, 5.34, 41.62], [1.28, 4.43, 41.01], [-1.37, 6.06, 40.7], [-0.46, 2.74, 39.37], [-3.11, 4.36, 39.06], [-3.84, 7.59, 38.45], [-0.5, 5.52, 37.11], [0.23, 2.29, 36.51], [-3.8, 4.81, 36.19], [1.97, 3.98, 34.87], [-2.07, 6.5, 34.56], [-1.3, 3.23, 33.95], [-4.63, 5.32, 32.67], [1.18, 4.55, 32.14], [-1.29, 6.02, 31.65], [-0.53, 2.83, 30.2], [-3.18, 4.46, 29.85], [-3.86, 7.66, 29.97]], "largest_force_eV_per_A": 0.067}, "notes_on_the_results": {"warnings": ["The slab of OsAl₂ carries a field, by which its levels are put 0.13 eV lower at the interface than in its middle. The values are less sure for that.", "Alone, the slab of OsAl₂ has states deep in its gap, as a face that isn't fully reconstructed does. Its bare levels, the dipole and the work may therefore be far from a real surface's, and so may the line-up where the crystals hardly bond.", "The joined cell has next to no gap in r²SCAN, so the offsets depend on how the states there are filled."]}, "run_times": ["structure search with the learned potential PET-MAD and D3 (90 atoms): 152 s on 16 vCPUs (AMD EPYC).", "r²SCAN+rVV10 potentials and edges of a bulk crystal in our DFT code, 2 runs (3 to 12 atoms): 3 to 7 s each on 16 vCPUs (AMD EPYC).", "HSE06 band edges of a bulk crystal in our DFT code, 2 runs (3 to 12 atoms): 5 to 19 s each on 16 vCPUs (AMD EPYC, Intel Xeon).", "r²SCAN+rVV10 relaxation of a slab in our DFT code, 3 runs (30 to 90 atoms): 37 to 265 s each on 16 vCPUs (Intel Xeon).", "r²SCAN+rVV10 single point of a slab in our DFT code, 3 runs (30 to 90 atoms): 29 to 223 s each on 16 vCPUs (AMD EPYC, Intel Xeon)."]}